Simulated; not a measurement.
{"property": "how strain changes a point defect's energies", "host": "monoclinic ZrO2", "formula": "ZrO2", "defect": "Si on a site of Zr paired with an interstitial H", "symbol": "Si_Zr–H_i", "method": "Plane-wave PAW DFT, in a supercell of 144 sites with one k-point away from Γ, Gaussian smearing of 0.01 eV and no symmetry, at 0 K and without vibrations, dispersion or spin–orbit coupling. Each charge starts from its own lowest site, structure and spin, which a search of many sites, rebonded shapes and random moves had found in r²SCAN and HSE06, without strain and with an older build. HSE06 relaxed the atoms to 0.005 eV/Å without strain, and to 0.01 at each strain of the series. DD-r²SCAN and r²SCAN each moved the atoms again, without strain. Each method has its own lattice and elastic constants, and its cutoff's middle is 510 eV in HSE06, 570 eV in DD-r²SCAN and 570 eV in r²SCAN. DD-r²SCAN is a dielectric-dependent global hybrid on r²SCAN, whose 20.6% of exact exchange is the inverse of r²SCAN's optical permittivity. Each relaxed cell was searched for lower electronic states. A strained one starts from the unstrained structure and magnetic order, so another form may come lower under strain. Dipoles come from the stress less the perfect supercell's, averaged over the defect's own symmetry. Charged formation energies have Kumagai and Oba's correction, with r²SCAN's static permittivity and its slope in the strain. Their dipoles take the band edge's own slope, in place of the program's estimated offset.", "known_error": "Against measurements, and as a share of their mean size, HSE06 missed the volumes of 12 dopants in Si, Ge, GaAs and diamond by 20% on average, the pressure shifts of 16 levels in Si, Ge, GaAs and InP by 19%, and the traceless dipoles of 6 defects in Si and diamond by 26%, with every clear sign right. Most of those levels' shifts are largely the band's own. No other host was checked, and so no oxide or nitride.", "definitions": "Strain and stress are positive in tension. The conventional cell's a lies along x and its b in the plane of x and y, and tensors are listed as xx, yy, zz, yz, xz and xy. The elastic dipole is minus the formation energy's slope in the strain, with the atoms' chemical potentials fixed. The relaxation volume is that energy's slope in the pressure, where 1 Å³ is 6.24 meV/GPa. It's the crystal's change of volume at a fixed number of sites. An atom's listed neighbours are only its nearest, and may leave out bonds that are over about a tenth longer. A charged defect's values depend on where its electrons go, and have the Fermi level tied to the valence band's top unless they name the conduction band. Where a strain splits either edge, dipoles and slopes take its mean, while the series takes the highest valence state and the lowest conduction one. Under biaxial strain the crystal is a film on the named plane with a free face, and under uniaxial stress a bar along the named direction with free sides, both by linear elasticity. The values hold only for the printed form and its copies under the host's symmetry. Any form on an unlike site or along an unlike bond wasn't strained, though it can lie close in energy and have slopes of the other sign.", "notes": [], "host_crystal": {"space_group": "P2_1/c", "a_b_c_Å": {"HSE06": [5.15, 5.197, 5.323], "DD-r²SCAN": [5.135, 5.199, 5.305], "r²SCAN": [5.153, 5.225, 5.33]}, "β_in_HSE06_degrees": 99.6, "volume_per_atom_Å3": {"HSE06": 11.71, "DD-r²SCAN": 11.65, "r²SCAN": 11.8}, "bulk_modulus_GPa": {"HSE06": 203, "DD-r²SCAN": 185, "r²SCAN": 176}, "elastic_constants_in_HSE06_GPa": {"C11": 344, "C12": 177, "C13": 107, "C15": 45, "C22": 393, "C23": 170, "C25": -6, "C33": 293, "C35": 1, "C44": 87, "C46": -10, "C55": 92, "C66": 130}, "band_gap_eV": {"HSE06": 5.3, "DD-r²SCAN": 6.02, "r²SCAN": 4.15}, "gap_under_pressure_meV_per_GPa": {"HSE06": -3.6, "DD-r²SCAN": 1.9, "r²SCAN": 0.8}, "dipole_to_add_per_unit_charge_for_the_conduction_band_in_HSE06_eV": [0.1, 3.7, -3.5, 0.0, -2.1, 0.0]}, "states": [{"charge": 1, "net_spin_μB": 0, "structure_in_HSE06": {"point_group_within_0.1_Å": "1", "in_words": "One H lies between the sites, with 1 O at 0.98 Å. One Si has 4 O at 1.62 to 1.68 Å, and lies 0.88 Å from a site of Zr, which in the perfect crystal has 7 neighbours at a mean 2.15 Å. The host's other largest moves are O by 0.51 Å, O by 0.48 Å and O by 0.42 Å.", "nearest_atoms_Å": ["Si 0.19 0.93 0.63", "H -0.20 -0.94 -0.63", "O -0.94 -1.18 -1.24", "O 0.81 1.92 -0.48", "O 1.01 -0.48 0.49", "O 0.73 1.36 2.12", "O -1.40 1.35 0.98"]}, "Bader_charges_and_volumes_in_HSE06": "H +0.63 e and 1.3 Å³; Si +3.28 e and 3.0 Å³; the perfect host's O -1.36 e and 12.7 Å³; the perfect host's Zr +2.73 e and 9.8 Å³", "elastic_dipole_eV": {"HSE06": [-1.7, 5.9, 13.7, 0.6, 1.8, 1.3], "DD-r²SCAN": [-2.6, 5.3, 13.1, 0.9, 2.1, 1.4], "r²SCAN": [-2.1, 5.4, 12.6, 0.8, 2.0, 1.4]}, "relaxation_volume_Å3": {"HSE06": 4.9, "DD-r²SCAN": 4.9, "r²SCAN": 5.1}, "relaxation_volume_with_the_Fermi_level_at_the_conduction_band_Å3": {"HSE06": 4.3, "DD-r²SCAN": 5.2, "r²SCAN": 5.2}, "slopes_of_the_formation_energy": {"meV_per_%_of_biaxial_strain": {"(0 0 1)": {"HSE06": 95, "DD-r²SCAN": 113, "r²SCAN": 101}}, "meV_per_%_of_strain_under_uniaxial_stress": {"[1 0 0]": {"HSE06": 68, "DD-r²SCAN": 64, "r²SCAN": 62}}}}, {"charge": -1, "net_spin_μB": 0, "structure_in_HSE06": {"point_group_within_0.1_Å": "1", "in_words": "One Si has 1 H at 1.41 Å and 3 O at 1.63 to 1.65 Å, and lies 0.79 Å from a site of Zr, which in the perfect crystal has 7 neighbours at a mean 2.15 Å. One H has 1 Si at 1.41 Å, and lies 0.62 Å from a site of Zr, which in the perfect crystal has 7 neighbours at a mean 2.15 Å. The host's other largest moves are O by 0.31 Å.", "nearest_atoms_Å": ["Si -0.65 0.20 -0.20", "H 0.65 -0.20 0.20", "O -1.17 1.42 0.74", "O -1.75 -1.00 -0.25", "O -0.77 0.70 -1.76", "O 1.82 1.23 -1.15"]}, "Bader_charges_and_volumes_in_HSE06": "Si +3.16 e and 3.4 Å³; H -0.67 e and 6.6 Å³", "elastic_dipole_eV": {"HSE06": [13.6, 6.2, 8.5, 0.5, 0.8, 0.4], "DD-r²SCAN": [14.6, 6.0, 11.0, 0.5, 0.5, 0.4], "r²SCAN": [13.9, 5.6, 10.3, 0.5, 0.6, 0.4]}, "relaxation_volume_Å3": {"HSE06": 8.0, "DD-r²SCAN": 10.7, "r²SCAN": 10.6}, "relaxation_volume_with_the_Fermi_level_at_the_conduction_band_Å3": {"HSE06": 8.6, "DD-r²SCAN": 10.4, "r²SCAN": 10.5}, "slopes_of_the_formation_energy": {"meV_per_%_of_biaxial_strain": {"(0 0 1)": {"HSE06": -114, "DD-r²SCAN": -93, "r²SCAN": -89}}, "meV_per_%_of_strain_under_uniaxial_stress": {"[1 0 0]": {"HSE06": -96, "DD-r²SCAN": -114, "r²SCAN": -107}}}}], "levels": [{"transition": "(+1/-1)", "above_the_valence_band_eV": {"HSE06": 3.54, "DD-r²SCAN": 3.91, "r²SCAN": 2.73}, "growth_of_its_distance_from_the_valence_band_meV_per_GPa": {"HSE06": 10, "DD-r²SCAN": 18, "r²SCAN": 17}, "growth_of_its_distance_from_the_conduction_band_meV_per_GPa": {"HSE06": -13, "DD-r²SCAN": -16, "r²SCAN": -16}}], "agreement_of_the_methods": "Each of the defect's volumes and slopes has 3 methods. Of the 10 that aren't close to zero, they agree on every sign, and their range is a median 18% of the largest size. They agree on the order of the charges' volumes.", "series_in_HSE06": {"hydrostatic_pressure": {"volume_change_%": [-1.5, 0.0, 1.5], "pressure_GPa": [2.91, 0.0, -3.05], "band_gap_eV": [5.294, 5.296, 5.311], "charge_+1": {"change_in_formation_energy_meV": [84, 0, -106], "the_same_at_the_conduction_band_meV": [82, 0, -91], "mean_distance_from_H_to_its_1_nearest_O_Å": [0.984, 0.983, 0.982], "mean_distance_from_Si_to_its_4_nearest_O_Å": [1.645, 1.644, 1.644]}, "charge_-1": {"change_in_formation_energy_meV": [166, 0, -143], "mean_distance_from_Si_to_its_1_nearest_H_Å": [1.401, 1.406, 1.41], "mean_distance_from_H_to_its_1_nearest_Si_Å": [1.401, 1.406, 1.41]}, "(+1/-1)_above_the_valence_band_eV": [3.584, 3.543, 3.525]}, "biaxial_strain_on_(0 0 1)": {"strain_%": [-2.0, -1.0, 0.0, 1.0, 2.0], "stress_GPa": [-8.19, -4.09, 0.0, 3.97, 7.74], "volume_change_per_unit_strain": 1.05, "band_gap_eV": [5.553, 5.396, 5.296, 5.226, 5.17], "rise_of_the_valence_top_beyond_its_mean_slope_meV": [-42, -12, 0, -10, -36], "charge_+1": {"change_in_formation_energy_meV": [-364, -140, 0, 51, 24], "the_same_at_the_conduction_band_meV": [-107, -40, 0, -19, -102], "mean_distance_from_H_to_its_1_nearest_O_Å": [0.976, 0.98, 0.983, 0.985, 0.988], "mean_distance_from_Si_to_its_4_nearest_O_Å": [1.642, 1.643, 1.644, 1.643, 1.643]}, "charge_-1": {"change_in_formation_energy_meV": [212, 110, 0, -119, -249], "mean_distance_from_Si_to_its_1_nearest_H_Å": [1.403, 1.404, 1.406, 1.408, 1.412], "mean_distance_from_H_to_its_1_nearest_Si_Å": [1.403, 1.404, 1.406, 1.408, 1.412]}, "(+1/-1)_above_the_valence_band_eV": [3.831, 3.669, 3.543, 3.458, 3.407]}, "uniaxial_stress_along_[1 0 0]": {"strain_%": [-1.0, 0.0, 1.0], "stress_GPa": [-2.3, 0.0, 2.43], "volume_change_per_unit_strain": 0.47, "band_gap_eV": [5.296, 5.296, 5.285], "charge_+1": {"change_in_formation_energy_meV": [-69, 0, 64], "the_same_at_the_conduction_band_meV": [-69, 0, 52], "mean_distance_from_H_to_its_1_nearest_O_Å": [0.983, 0.983, 0.983], "mean_distance_from_Si_to_its_4_nearest_O_Å": [1.645, 1.644, 1.643]}, "charge_-1": {"change_in_formation_energy_meV": [94, 0, -97], "mean_distance_from_Si_to_its_1_nearest_H_Å": [1.404, 1.406, 1.407], "mean_distance_from_H_to_its_1_nearest_Si_Å": [1.404, 1.406, 1.407]}, "(+1/-1)_above_the_valence_band_eV": [3.625, 3.543, 3.463]}}, "run_times": ["HSE06 relaxation and search for lower states of the perfect supercell, in the DFT code (144 atoms): 37 s on one H200.", "HSE06 relaxation and search for lower states, in the DFT code, 2 runs (145 atoms): 1,468 to 2,742 s each on 16 vCPUs (Intel Xeon, Intel Xeon 6975P-C).", "HSE06 relaxations and searches for lower states under strain of the perfect supercell, in the DFT code, 2 runs (144 atoms): 54 to 107 s each on one H100.", "HSE06 relaxations and searches for lower states under strain of the perfect supercell, in the DFT code (144 atoms): 51 s on one H200.", "HSE06 relaxations and searches for lower states under strain, in the DFT code, 2 runs (145 atoms): 7,652 to 11,871 s each on 16 vCPUs (AMD EPYC, Intel Xeon).", "DD-r²SCAN relaxation and search for lower states of the perfect supercell, in the DFT code (144 atoms): 49 s on one H200.", "DD-r²SCAN relaxation and search for lower states, in the DFT code, 2 runs (145 atoms): 44 to 49 s each on one H100.", "r²SCAN relaxation and search for lower states of the perfect supercell, in the DFT code (144 atoms): 147 s on 8 vCPUs (AMD EPYC).", "r²SCAN relaxation and search for lower states, in the DFT code, 2 runs (145 atoms): 293 to 581 s each on 8 vCPUs (Intel Xeon)."]}